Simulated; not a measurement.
{"material": "P-4m2 InGaP₂(100) [zincblende (110)] on Fm-3m CdO(100)", "family": "junctions of semiconductors and insulators", "design": {"substrate": "CdO", "film": "InGaP2", "fit": 1}, "method": "One abrupt interface between two stoichiometric slabs in vacuum, at 0 K, with the film strained to the substrate. Indices are on the axes of each space group's standard setting. Each crystal was relaxed beforehand in r²SCAN+rVV10 in VASP. The learned potential PET-MAD ranked its faces and endings, and with D3 chose the arrangement, and but for magnetic metals and some other magnets set the film's thinning and inner displacements and each slab's far face, which DFT holds as they are. r²SCAN+rVV10 in our DFT code (PAW, 480 eV, dipole correction) relaxed up to 6 Å on each side of the interface, and the same atoms of each slab alone, for up to three pairs of endings. The values are those of the pair with the highest work of separation less the cost of its two cuts, which is the potential's less what the bare slabs gain in DFT. Band edges are those of the unstrained bulk crystals in HSE06, plus any spin–orbit shift from r²SCAN in VASP, lined up by the atoms' potentials in each slab's middle, and followed to the interface along any field there.", "check_against_measurements": {"summary": "The valence offsets were compared with published measurements on 103 pairs, whatever face was measured, and the conduction offsets on 40, many of them derived from measured gaps. They were 0.91 and 0.93 eV off (root mean square). Half of the valence offsets were within 0.38 eV, but 19 missed by over 1 eV, and the worst by 3.9 eV. Sorted afterwards, those with a face that is said to be made neutral by a partly filled plane, or with a warning of a field, did no better than predicting no change, and those with a gap of over 6 eV were about 1.2 eV off. The work and the dipole are unchecked. About a fifth of the library was added after this comparison: most of its magnets, ordered alloys and semimetals, every crystal of over 24 atoms, and those with Pr, Nd or a noble gas.", "properties": {"valence offset": {"bar": "missed, with a mean error in a change of 0.92 eV, against a bar of 0.35 and 1.76 for predicting no change", "least_change_taken_as_resolved": "0.95 eV"}, "conduction offset": {"bar": "missed, with a mean error in a change of 0.70 eV, against a bar of 0.35 and 1.42 for predicting no change", "least_change_taken_as_resolved": "0.95 eV"}}}, "known_limit": "Our DFT code often warns that a k-mesh, which is shifted off Γ, lacks the crystal's symmetry. For 107 bulk crystals with that warning, the HSE06 gaps were within 0.1 eV of VASP's. Its effect on the slabs is untested.", "warnings": ["Under this face, InGaP₂'s ordered cell has planes with unlike shares of In and Ga, where a random alloy's are alike. So its bare levels and the values belong to this ordering and ending, and needn't be the alloy's.", "InGaP₂ is a small ordered cell, which stands for a crystal whose mixed atoms are usually disordered. Its gap and band edges may differ from a random one's by a few tenths of an eV.", "Nothing tests how far the two crystals would react in time, or whether this interface could be grown. Other faces, endings or oxygen contents can give very different values."], "caution": "Some of these results are doubtful; see the notes after them.", "substrate": {"formula": "CdO", "space_group": "Fm-3m", "lattice_lengths_A": [4.706, 4.706, 4.706], "face": "(100)", "cells_in_the_ending": 1, "outer_planes_before_relaxing": "CdO, CdO at 2.4 Å", "on_the_relaxed_bare_face": "each element's outermost atom lies at a depth of 0.0 Å for O and 0.0 Å for Cd", "hse06_gap_eV": 0.88, "r2scan_rvv10_gap_without_spin_orbit_coupling_eV": 0.06, "spin_orbit_coupling_included": true, "bare_ionisation_energy_eV": 5.72, "bare_electron_affinity_eV": 4.84}, "film": {"formula": "InGaP2", "space_group": "P-4m2", "lattice_lengths_A": [3.985, 3.985, 5.709], "face": "(100)", "cells_in_the_ending": 1, "outer_planes_before_relaxing": "InP, GaP at 2.0 Å", "on_the_relaxed_bare_face": "each element's outermost atom lies at a depth of 0.0 Å for P, 0.5 Å for In and 2.1 Å for Ga", "note": "The lattice lengths are the unstrained crystal's, and the bare levels the strained film's.", "hse06_gap_eV": 1.78, "r2scan_rvv10_gap_without_spin_orbit_coupling_eV": 1.39, "spin_orbit_coupling_included": true, "bare_ionisation_energy_eV": 5.36, "bare_electron_affinity_eV": 3.58}, "fit": "3 cells of InGaP₂(100) on 6 of CdO(100), with [011] along [011], in 66.4 Å² and 192 atoms; the film is strained by +1.9% and −4.5% in the plane and +1.4% along its normal", "values": {"valence_offset_eV": 1.47, "conduction_offset_eV": 2.37, "work_of_separation_J_per_m2": 0.82, "shortest_distance_across_A": 2.2, "interface_dipole_eV": 1.11, "alignment": "a broken gap (type III), with the lower conduction edge in CdO and the higher valence edge in InGaP₂"}, "standard_errors": {"valence_offset_eV": 0.2, "conduction_offset_eV": 0.2, "interface_dipole_eV": 0.2}, "definitions": {"valence_offset_eV": "The film's valence edge less the substrate's.", "conduction_offset_eV": "The film's conduction edge less the substrate's.", "work_of_separation_J_per_m2": "The energy to part the interface into two relaxed slabs, with the film still strained.", "shortest_distance_across_A": "The shortest distance between an atom of the substrate and one of the film.", "interface_dipole_eV": "How far joining raises the film's levels against the substrate's, from where a common vacuum level puts them.", "standard_errors": "Rough allowances for tied endings, a field in a slab, charge in r²SCAN's bands or a semimetal's gap on the k-mesh. They aren't statistical, and leave out the method's own error."}, "search": ["the learned potential PET-MAD, with D3's dispersion, relaxed 32 placings of 2 pairs of endings, and has a work of separation of 0.83 J/m² for this one", "CdO ends, before relaxing and in one cell of its face, in CdO, CdO at 2.4 Å", "InGaP₂ ends, before relaxing and in one cell of its face, in InP, GaP at 2.0 Å", "InGaP₂'s indices are on its ordered cell's axes, and its (100) is the (110) face of its parent zincblende"], "other_endings": ["in the same DFT with InGaP₂ ending in GaP, InP at 2.0 Å, which ranks 0.08 J/m² behind: valence offset +0.69 eV, conduction offset +1.60 eV, dipole +0.71 eV and work of separation 0.74 J/m², with a bare ionisation energy of 5.73 eV for InGaP₂ and P–O nearest across (its joined cell's furthest atom, of O, moved 1.09 Å; less sure, for a field in a slab and charge in r²SCAN's own bands)"], "bonding": "shortest distance across 2.20 Å (In–O, the film's atom first); contacts within 1.17 times their covalent radii and 0.7 Å of both atoms' shortest: In–O 4.5 per nm² at 2.20–2.33 Å, P–Cd 3.0 per nm² at 2.68 Å", "structure": {"cell_A": [[6.655, 0.0, 0.0], [0.0, 9.982, 0.0], [0.0, 0.0, 60.48]], "symbols": "Cd O Cd O Cd O Cd O Cd O Cd O Cd O Cd O Cd O Cd O Cd O Cd O Cd O Cd O Cd O Cd O Cd O Cd O Cd O Cd O Cd O Cd O Cd O Cd O Cd O Cd O Cd O Cd O Cd O Cd O Cd O Cd O Cd O Cd O Cd O Cd O Cd O Cd O Cd O Cd O Cd O Cd O Cd O Cd O Cd O Cd O Cd O Cd O Cd O Cd O Cd O Cd O Cd O Cd O Cd O Cd O Cd O Cd O Cd O Cd O Ga P In P Ga P In P Ga P In P Ga P In P Ga P In P Ga P In P Ga P In P Ga P In P Ga P In P Ga P In P Ga P In P Ga P In P Ga P In P Ga P In P Ga P In P Ga P In P Ga P In P Ga P In P", "substrate_atoms": 120, "positions_from_the_learned_potential_A": [[1.66, 1.66, 7.15], [6.65, 9.98, 7.15], [6.65, 9.98, 9.48], [1.66, 1.66, 9.49], [1.66, 1.66, 11.82], [0.0, 0.0, 11.82], [0.0, 0.0, 14.17], [1.66, 1.66, 14.17], [1.66, 1.66, 16.52], [0.0, 0.0, 16.52], [0.0, 0.0, 18.88], [1.66, 1.66, 18.88], [1.66, 1.66, 21.23], [0.0, 0.0, 21.23], [0.0, 0.0, 23.58], [1.66, 1.66, 23.58], [1.67, 1.67, 25.88], [0.04, 9.98, 25.98], [0.14, 9.95, 28.41], [1.7, 1.69, 28.09], [1.66, 4.99, 7.15], [6.65, 3.33, 7.15], [6.65, 3.33, 9.48], [1.66, 4.99, 9.49], [1.66, 4.99, 11.82], [0.0, 3.33, 11.82], [0.0, 3.33, 14.17], [1.66, 4.99, 14.17], [1.66, 4.99, 16.52], [0.0, 3.33, 16.52], [0.0, 3.33, 18.88], [1.66, 4.99, 18.88], [1.66, 4.99, 21.23], [0.0, 3.33, 21.23], [0.0, 3.33, 23.58], [1.66, 4.99, 23.58], [1.66, 4.96, 25.89], [6.59, 3.31, 25.95], [6.45, 3.18, 28.23], [1.16, 4.75, 28.98], [1.66, 8.32, 7.15], [6.65, 6.65, 7.15], [6.65, 6.65, 9.48], [1.66, 8.32, 9.49], [1.66, 8.32, 11.82], [0.0, 6.65, 11.82], [0.0, 6.65, 14.17], [1.66, 8.32, 14.17], [1.66, 8.32, 16.52], [0.0, 6.65, 16.52], [0.0, 6.65, 18.88], [1.66, 8.32, 18.88], [1.66, 8.32, 21.23], [0.0, 6.65, 21.23], [0.0, 6.65, 23.58], [1.66, 8.32, 23.58], [1.68, 8.33, 25.91], [0.11, 6.62, 26.02], [6.62, 6.65, 28.31], [1.95, 8.14, 28.62], [4.99, 1.66, 7.15], [3.33, 9.98, 7.15], [3.32, 9.98, 9.48], [4.99, 1.66, 9.49], [4.99, 1.66, 11.82], [3.33, 0.0, 11.82], [3.33, 0.0, 14.17], [4.99, 1.66, 14.17], [4.99, 1.66, 16.52], [3.33, 0.0, 16.52], [3.33, 0.0, 18.88], [4.99, 1.66, 18.88], [4.99, 1.66, 21.23], [3.33, 0.0, 21.23], [3.33, 0.0, 23.58], [4.99, 1.66, 23.58], [4.97, 1.65, 25.89], [3.37, 0.01, 25.93], [3.38, 0.02, 28.22], [5.09, 1.46, 28.8], [4.99, 4.99, 7.15], [3.33, 3.33, 7.15], [3.32, 3.33, 9.48], [4.99, 4.99, 9.49], [4.99, 4.99, 11.82], [3.33, 3.33, 11.82], [3.33, 3.33, 14.17], [4.99, 4.99, 14.17], [4.99, 4.99, 16.52], [3.33, 3.33, 16.52], [3.33, 3.33, 18.88], [4.99, 4.99, 18.88], [4.99, 4.99, 21.23], [3.33, 3.33, 21.23], [3.33, 3.33, 23.58], [4.99, 4.99, 23.58], [4.96, 4.99, 25.87], [3.29, 3.35, 26.02], [3.08, 3.47, 28.5], [4.85, 5.02, 28.09], [4.99, 8.32, 7.15], [3.33, 6.65, 7.15], [3.32, 6.65, 9.48], [4.99, 8.32, 9.49], [4.99, 8.32, 11.82], [3.33, 6.65, 11.82], [3.33, 6.65, 14.17], [4.99, 8.32, 14.17], [4.99, 8.32, 16.52], [3.33, 6.65, 16.52], [3.33, 6.65, 18.88], [4.99, 8.32, 18.88], [4.99, 8.32, 21.23], [3.33, 6.65, 21.23], [3.33, 6.65, 23.58], [4.99, 8.32, 23.58], [5.04, 8.32, 25.89], [3.25, 6.67, 25.95], [3.54, 6.71, 28.27], [5.1, 8.43, 28.12], [0.83, 1.54, 52.63], [5.53, 0.46, 53.33], [4.48, 1.33, 51.15], [2.12, 0.54, 50.97], [1.1, 1.33, 48.97], [5.6, 0.4, 49.04], [4.47, 1.35, 46.99], [2.11, 0.55, 46.99], [1.11, 1.31, 44.97], [5.62, 0.38, 44.97], [4.47, 1.35, 42.95], [2.11, 0.55, 42.95], [1.11, 1.31, 40.93], [5.62, 0.38, 40.93], [4.47, 1.35, 38.91], [2.11, 0.55, 38.91], [1.11, 1.31, 36.89], [5.62, 0.38, 36.89], [4.5, 1.35, 34.84], [2.14, 0.52, 34.94], [1.18, 1.26, 32.91], [5.65, 0.36, 32.82], [4.44, 1.47, 30.89], [2.03, 0.66, 30.84], [3.05, 4.87, 52.63], [1.09, 3.79, 53.33], [0.04, 4.66, 51.15], [4.34, 3.86, 50.97], [3.32, 4.66, 48.97], [1.16, 3.73, 49.04], [0.04, 4.67, 46.99], [4.33, 3.88, 46.99], [3.33, 4.64, 44.97], [1.18, 3.7, 44.97], [0.04, 4.67, 42.95], [4.33, 3.88, 42.95], [3.33, 4.64, 40.93], [1.18, 3.7, 40.93], [0.04, 4.67, 38.91], [4.33, 3.88, 38.91], [3.33, 4.64, 36.89], [1.18, 3.7, 36.89], [0.07, 4.67, 34.84], [4.36, 3.88, 34.91], [3.41, 4.63, 32.87], [1.27, 3.66, 32.87], [0.16, 4.74, 30.9], [4.37, 3.95, 30.87], [5.27, 8.19, 52.63], [3.31, 7.11, 53.33], [2.26, 7.99, 51.15], [6.56, 7.19, 50.97], [5.54, 7.98, 48.97], [3.38, 7.06, 49.04], [2.25, 8.0, 46.99], [6.55, 7.2, 46.99], [5.55, 7.96, 44.97], [3.4, 7.03, 44.97], [2.25, 8.0, 42.95], [6.55, 7.2, 42.95], [5.55, 7.96, 40.93], [3.4, 7.03, 40.93], [2.25, 8.0, 38.91], [6.55, 7.2, 38.91], [5.55, 7.96, 36.89], [3.4, 7.03, 36.89], [2.25, 7.98, 34.84], [6.53, 7.2, 34.9], [5.48, 7.95, 32.9], [3.33, 7.03, 32.77], [1.98, 8.18, 30.88], [6.39, 7.19, 30.93]], "relaxed_positions_A": [[1.66, 1.66, 7.15], [6.65, 9.98, 7.15], [6.65, 9.98, 9.48], [1.66, 1.66, 9.49], [1.66, 1.66, 11.82], [0.0, 0.0, 11.82], [0.0, 0.0, 14.17], [1.66, 1.66, 14.17], [1.66, 1.66, 16.52], [0.0, 0.0, 16.52], [0.0, 0.0, 18.88], [1.66, 1.66, 18.88], [1.66, 1.66, 21.23], [0.0, 0.0, 21.23], [0.0, 0.0, 23.58], [1.66, 1.66, 23.58], [1.67, 1.68, 25.88], [0.04, 9.98, 25.96], [0.14, 9.95, 28.45], [1.7, 1.72, 28.08], [1.66, 4.99, 7.15], [6.65, 3.33, 7.15], [6.65, 3.33, 9.48], [1.66, 4.99, 9.49], [1.66, 4.99, 11.82], [0.0, 3.33, 11.82], [0.0, 3.33, 14.17], [1.66, 4.99, 14.17], [1.66, 4.99, 16.52], [0.0, 3.33, 16.52], [0.0, 3.33, 18.88], [1.66, 4.99, 18.88], [1.66, 4.99, 21.23], [0.0, 3.33, 21.23], [0.0, 3.33, 23.58], [1.66, 4.99, 23.58], [1.66, 4.96, 25.91], [6.59, 3.31, 25.93], [6.44, 3.17, 28.23], [1.14, 4.76, 28.94], [1.66, 8.32, 7.15], [6.65, 6.65, 7.15], [6.65, 6.65, 9.48], [1.66, 8.32, 9.49], [1.66, 8.32, 11.82], [0.0, 6.65, 11.82], [0.0, 6.65, 14.17], [1.66, 8.32, 14.17], [1.66, 8.32, 16.52], [0.0, 6.65, 16.52], [0.0, 6.65, 18.88], [1.66, 8.32, 18.88], [1.66, 8.32, 21.23], [0.0, 6.65, 21.23], [0.0, 6.65, 23.58], [1.66, 8.32, 23.58], [1.68, 8.33, 25.94], [0.11, 6.62, 25.98], [6.63, 6.66, 28.29], [1.95, 8.14, 28.57], [4.99, 1.66, 7.15], [3.33, 9.98, 7.15], [3.32, 9.98, 9.48], [4.99, 1.66, 9.49], [4.99, 1.66, 11.82], [3.33, 0.0, 11.82], [3.33, 0.0, 14.17], [4.99, 1.66, 14.17], [4.99, 1.66, 16.52], [3.33, 0.0, 16.52], [3.33, 0.0, 18.88], [4.99, 1.66, 18.88], [4.99, 1.66, 21.23], [3.33, 0.0, 21.23], [3.33, 0.0, 23.58], [4.99, 1.66, 23.58], [4.97, 1.66, 25.91], [3.37, 0.01, 25.91], [3.36, 0.03, 28.22], [5.09, 1.45, 28.76], [4.99, 4.99, 7.15], [3.33, 3.33, 7.15], [3.32, 3.33, 9.48], [4.99, 4.99, 9.49], [4.99, 4.99, 11.82], [3.33, 3.33, 11.82], [3.33, 3.33, 14.17], [4.99, 4.99, 14.17], [4.99, 4.99, 16.52], [3.33, 3.33, 16.52], [3.33, 3.33, 18.88], [4.99, 4.99, 18.88], [4.99, 4.99, 21.23], [3.33, 3.33, 21.23], [3.33, 3.33, 23.58], [4.99, 4.99, 23.58], [4.96, 4.99, 25.87], [3.29, 3.35, 25.95], [3.06, 3.49, 28.56], [4.84, 5.0, 28.06], [4.99, 8.32, 7.15], [3.33, 6.65, 7.15], [3.32, 6.65, 9.48], [4.99, 8.32, 9.49], [4.99, 8.32, 11.82], [3.33, 6.65, 11.82], [3.33, 6.65, 14.17], [4.99, 8.32, 14.17], [4.99, 8.32, 16.52], [3.33, 6.65, 16.52], [3.33, 6.65, 18.88], [4.99, 8.32, 18.88], [4.99, 8.32, 21.23], [3.33, 6.65, 21.23], [3.33, 6.65, 23.58], [4.99, 8.32, 23.58], [5.04, 8.33, 25.89], [3.26, 6.68, 25.92], [3.56, 6.71, 28.27], [5.1, 8.43, 28.1], [0.83, 1.54, 52.63], [5.52, 0.46, 53.33], [4.48, 1.33, 51.15], [2.12, 0.54, 50.97], [1.1, 1.33, 48.97], [5.59, 0.4, 49.04], [4.47, 1.35, 46.99], [2.11, 0.55, 46.99], [1.11, 1.31, 44.97], [5.62, 0.38, 44.97], [4.47, 1.35, 42.95], [2.11, 0.55, 42.95], [1.11, 1.31, 40.93], [5.62, 0.38, 40.93], [4.47, 1.35, 38.92], [2.11, 0.55, 38.91], [1.11, 1.31, 36.89], [5.62, 0.38, 36.9], [4.49, 1.34, 34.85], [2.13, 0.52, 34.91], [1.17, 1.27, 32.9], [5.64, 0.35, 32.82], [4.44, 1.45, 30.89], [2.01, 0.64, 30.81], [3.05, 4.87, 52.63], [1.09, 3.78, 53.33], [0.04, 4.66, 51.15], [4.34, 3.86, 50.97], [3.32, 4.66, 48.97], [1.16, 3.73, 49.04], [0.03, 4.67, 46.99], [4.33, 3.88, 46.99], [3.33, 4.64, 44.97], [1.18, 3.7, 44.97], [0.03, 4.67, 42.95], [4.33, 3.88, 42.95], [3.33, 4.64, 40.93], [1.18, 3.7, 40.93], [0.03, 4.67, 38.92], [4.33, 3.88, 38.91], [3.33, 4.64, 36.89], [1.18, 3.7, 36.9], [0.06, 4.67, 34.85], [4.35, 3.87, 34.9], [3.39, 4.62, 32.88], [1.24, 3.66, 32.86], [0.14, 4.77, 30.91], [4.37, 3.93, 30.86], [5.26, 8.19, 52.63], [3.3, 7.11, 53.33], [2.26, 7.99, 51.15], [6.56, 7.19, 50.97], [5.54, 7.98, 48.97], [3.38, 7.05, 49.04], [2.25, 8.0, 46.99], [6.55, 7.2, 46.99], [5.55, 7.96, 44.97], [3.4, 7.03, 44.97], [2.25, 8.0, 42.95], [6.55, 7.2, 42.95], [5.55, 7.96, 40.93], [3.4, 7.03, 40.93], [2.25, 8.0, 38.92], [6.55, 7.2, 38.91], [5.55, 7.96, 36.89], [3.4, 7.03, 36.9], [2.25, 7.97, 34.84], [6.53, 7.19, 34.9], [5.49, 7.95, 32.91], [3.34, 7.02, 32.77], [1.99, 8.15, 30.89], [6.36, 7.22, 30.89]], "largest_force_eV_per_A": 0.01}, "notes_on_the_results": {"warnings": ["The slab of CdO carries a field, by which its levels are put 0.19 eV lower at the interface than in its middle. The values are less sure for that.", "r²SCAN all but closes CdO's gap, so its edges are less sure.", "In r²SCAN's narrower gaps the two crystals' bands overlap, so charge that passes between them may make the offsets too small."]}, "run_times": ["structure search with the learned potential PET-MAD and D3 (192 atoms): 368 s on 16 vCPUs (AMD EPYC).", "r²SCAN+rVV10 potentials and edges of a bulk crystal in our DFT code, 2 runs (2 to 4 atoms): 5 to 6 s each on 16 vCPUs (AMD EPYC).", "HSE06 band edges of a bulk crystal in our DFT code, 2 runs (2 to 4 atoms): 5 to 8 s each on 16 vCPUs (AMD EPYC).", "r²SCAN+rVV10 relaxation of a slab in our DFT code, 5 runs (72 to 192 atoms): 62 to 1,681 s each on 16 vCPUs (AMD EPYC, Intel Xeon).", "r²SCAN+rVV10 single point of a slab in our DFT code, 5 runs (72 to 192 atoms): 26 to 479 s each on 16 vCPUs (AMD EPYC, Intel Xeon)."]}